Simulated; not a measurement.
{"series": "Adsorption of compounds of Ti on a free monolayer of MoS₂, with one top S in 16 missing", "what_changes": "the ligands", "about": "These values are gathered from the members' own records, and the series may have further members that aren't given here. A pair of members is compared in the methods that have both. The methods disagree on it if two put it in opposite orders, each by more than any stated margin, and it's otherwise too close to tell if one is within that margin. Signs are counted likewise. A percentage is null where the mean size is within the margin. Agreement between methods doesn't show that they're right.", "quantities": [{"quantity": "adsorption energy, in eV", "methods_and_checks": ["Plane-wave PAW DFT, with one adsorbate in a periodic slab's cell. A learned potential proposed the poses, r²SCAN+rVV10 relaxed the best, and the other functionals took its lowest structure, which they relaxed again on metals and left as it was elsewhere, so another form may be lower in them. Each value is for the lowest structure found in which the adsorbate stays whole, counted from the clean slab and the free adsorbate, and is negative for binding. A member that reacted in every start, or in effect in its lowest structure, is missing. Reactions weren't searched for and no barrier was calculated, so a member with no remark on a lower product may be only metastable too. Members can also differ in their cell, as each one's coverage shows, and unlike surfaces in their slab's thickness and in how fully they're ended."], "members": [{"member": "TiCl4", "note": "0.7 per nm²; no bond to the surface; its class is unchecked against measurements", "r²SCAN+rVV10": -0.48, "rev-vdW-DF2": -0.45, "RPBE-D3": -0.54, "HSE06-D3": -0.79, "ωB97M-V": -0.59}, {"member": "Ti(NMe2)4", "note": "0.7 per nm²; no bond to the surface; its class is unchecked against measurements; its own record has a doubt", "r²SCAN+rVV10": -0.78, "rev-vdW-DF2": -0.73, "RPBE-D3": -0.88, "HSE06-D3": -1.08}, {"member": "Ti(OiPr)4", "note": "0.7 per nm²; no bond to the surface; its class is unchecked against measurements", "r²SCAN+rVV10": -1.07, "rev-vdW-DF2": -1.03, "RPBE-D3": -1.12, "HSE06-D3": -1.5, "ωB97M-V": -1.32}], "agreement": {"margin": 0.05, "all methods": {"on_each_member's_sign": {"agree": 3, "disagree": 0}, "on_each_pair's_order": {"agree": 3, "disagree": 0}}, "rev-vdW-DF2 against r²SCAN+rVV10": {"on_each_member's_sign": {"agree": 3, "disagree": 0}, "on_each_pair's_order": {"agree": 3, "disagree": 0}, "mean_difference": 0.04, "mean_absolute_difference_as_percent_of_the_mean_size": 5.2, "mean_absolute_difference_in_changes_between_members_as_percent_of_their_mean_size": 3.4}, "RPBE-D3 against r²SCAN+rVV10": {"on_each_member's_sign": {"agree": 3, "disagree": 0}, "on_each_pair's_order": {"agree": 3, "disagree": 0}, "mean_difference": -0.07, "mean_absolute_difference_as_percent_of_the_mean_size": 9.0, "mean_absolute_difference_in_changes_between_members_as_percent_of_their_mean_size": 8.5}, "HSE06-D3 against r²SCAN+rVV10": {"on_each_member's_sign": {"agree": 3, "disagree": 0}, "on_each_pair's_order": {"agree": 3, "disagree": 0}, "mean_difference": -0.347, "mean_absolute_difference_as_percent_of_the_mean_size": 44.6, "mean_absolute_difference_in_changes_between_members_as_percent_of_their_mean_size": 22.0}, "ωB97M-V against r²SCAN+rVV10": {"on_each_member's_sign": {"agree": 2, "disagree": 0}, "on_each_pair's_order": {"agree": 1, "disagree": 0}, "mean_difference": -0.18, "mean_absolute_difference_as_percent_of_the_mean_size": 23.2, "mean_absolute_difference_in_changes_between_members_as_percent_of_their_mean_size": 23.7}}}]}